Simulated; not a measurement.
{"reaction": "Ru(OH)2Cl2 + H2O → Ru(OH)3Cl + HCl", "what": "Protolysis in the gas: the OH of H2O takes the place of Cl on Ru, and that leaves with its H.", "about": "One reaction of two uncharged molecules in the gas. The first is a precursor for atomic layer or chemical vapour deposition, a fragment of one or the product of its earlier exchanges, and the other a co-reactant, etchant, by-product or radical that it may meet. Such reactions run where doses overlap, and are only analogues of those on a surface. The reaction was listed by rule, so the same pair may react faster in another way, and its molecules may never have been made. Each is taken as a monomer, though some, such as BH3 and many of Al's, dimerise. Formulas show which atoms are joined, and no multiple bonds.", "method": {"program": "PySCF 2.15.1, in Gaussian basis sets with density fitting. Elements beyond Kr have scalar-relativistic core potentials, and lighter ones no relativity.", "search": "The learned potential OrbMol-v2 searched each molecule's shapes, conformers and spins. It sought the path from random guesses with the bonds half made, and by drawing the free molecules together, and followed each saddle down on both sides. Isomers of one complex are taken to interconvert freely.", "structures": "The lowest few forms of each molecule and the lowest path's saddles were relaxed in ωB97X-D3(BJ), in def2-TZVP with def2-SVP on C and H. So were that path's intermediates, and the reactants' complex and the deepest one where the potential binds them by over 34 kJ/mol, in one whole spin. That functional also gave the harmonic vibrations (by finite differences), the dipoles, the Mayer bond orders and the Hirshfeld charges, whose free atoms are spherical, spin-restricted Hartree–Fock ones.", "energies": "Single points on those structures in def2-TZVPD, with no counterpoise correction. ωB97M-V is the main method, and each molecule has the spin that is lowest in it. Open shells are unrestricted, and so is a singlet saddle, pair's complex or molecule with a partly filled d shell, where ωB97X-D3(BJ) finds that lower. Those states were tested for stability only in that functional, from which the others start. The d⁰ molecules of Cr, Ru and Os were tested too, unless a doubt says otherwise, but are taken as open shells only where all four functionals prefer that by 8 kJ/mol or more, since exact exchange favours it. Other singlet molecules are restricted and untested. r²SCAN has no exact exchange, and usually puts barriers too low. Spin–orbit coupling is left out, but for the levels of free O, OH and halogen atoms, which are from separate first-order PBE0 runs in our DFT code.", "CCSD(T)": "On restricted Hartree–Fock orbitals with a frozen core, in def2-TZVPP, plus MP2's change on going to def2-QZVPP. It isn't extrapolated to a complete basis. Transition metals' outer s and p shells, and the d shells of Ga to Br and In to I, are correlated in these valence bases with no counterpoise correction, which overbinds their saddles and complexes (by up to 26 kJ/mol, or 39%, in a few tests in MP2).", "thermal_terms": "Ideal gases at 1 bar, of rigid rotors with unscaled harmonic vibrations, each in one conformer. The entropy of modes under about 100 cm⁻¹ is damped by Grimme's formula. All the methods share these terms.", "rates": "Transition-state theory from the free reactants over each saddle, with Eckart's tunnelling. That is in series with their meeting, as hard spheres 5 Å across, and with the products' parting, by detailed balance with such a meeting (or for a single product, with its falling apart at kT/h). They're forward rates, in the limit of high pressure, with any complex in a steady state. An error of 10 kJ/mol changes one eightfold at 300 °C. The shared entropies' error can be tenfold too, and isn't in the spread."}, "known_errors": ["Against measurements on small molecules, ωB97M-V missed three of our five marks. Its reaction enthalpies are off by 7 kJ/mol on average (8%) in 27 cases with no transition metal, which passed, and by 20 (24%) in 14 with one, which missed. Its 16 rates of abstraction are off threefold on average, which passed. Its 12 other rates are off twentyfold, and their changes between like cases by 106%, which missed. The worst are its only two of transition metals: Ti(NMe2)4 with NH3 is ten million times too slow, for no known reason, and Fe(CO)4 with H2, which changes spin, 20,000 times too fast. Its 20 activation energies are off by 7 kJ/mol (42%), which missed. In that order CCSD(T), which lacks that Ti case, is off by 6%, 16%, elevenfold, eightfold and 21%. Four more cases have no calculated rate. Nearly all the rates are of silanes and germanes, and none is of Mo, W, Ru, Rh or Ir, nor of an exchange between centres, a silylation, an addition to an oxo or a transfer of O.", "In 47 random cases with a rate, most of them small, a separate search from other random starts gave one over ten times higher in 1 (2%), by 300,000 times, and over ten times lower in 2.", "DFT refines only the potential's lowest saddle for a stage, unless that fails. "], "molecules": {"Ru(OH)2Cl2": {"spin": "singlet", "reacting_bonds": ["Ru–Cl 2.18 Å, order 1.00"], "charges_e": ["Ru +0.65"], "dipole_D": 1.46, "symmetry_number": 1}, "H2O": {"spin": "singlet", "reacting_bonds": ["H–O 0.96 Å, order 1.00"], "dipole_D": 2.05, "symmetry_number": 2}, "Ru(OH)3Cl": {"spin": "singlet", "reacting_bonds": ["Ru–O 1.82 Å, order 1.01"], "charges_e": ["Ru +0.71"], "dipole_D": 0.28, "symmetry_number": 3}, "HCl": {"spin": "singlet", "reacting_bonds": ["H–Cl 1.28 Å, order 0.99"], "dipole_D": 1.26, "symmetry_number": 1}}, "reaction_enthalpy_at_298_K_kJ_mol": {"ωB97M-V": 13.1, "PW6B95-D3(BJ)": 19.5, "PBE0-D3(BJ)": 19.6, "r²SCAN-D4": 15.6, "CCSD(T)": 17.6, "range": "6.5 kJ/mol, 38% of their mean size", "signs": "agree"}, "of_which_zero_point_kJ_mol": -2.9, "reaction_entropy_at_298_K_J_mol_K": -21.7, "ωB97M-V_reaction_free_energy_at_1_bar_kJ_mol": {"100 °C": 21.1, "200 °C": 23.1, "300 °C": 25.0, "400 °C": 26.9}, "paths": [{"whole_spin": "singlet", "tries": 312, "path": "The lowest found. A lower one may exist.", "stages": [{"saddle_between": "the reactants' complex and the products' complex, by descents in DFT", "imaginary_mode_cm-1": "1066i", "enthalpy_over_the_free_reactants_at_298_K_kJ_mol": {"ωB97M-V": -12.6, "PW6B95-D3(BJ)": -5.1, "PBE0-D3(BJ)": -13.9, "r²SCAN-D4": -23.0, "CCSD(T)": -10.7, "range": "17.9 kJ/mol, 137% of their mean size", "signs": "agree"}, "of_which_zero_point_kJ_mol": -2.7, "entropy_at_298_K_J_mol_K": -157.7, "parting": ["Ru–Cl 2.46 Å, order 0.59", "H–O 1.23 Å, order 0.38"], "forming": ["Ru–O 1.90 Å, order 0.70", "H–Cl 1.55 Å, order 0.54"], "charge_on_the_first_reactants_atoms_e": -0.1, "structure_Å": "Ru 0.00 0.00 0.00; Cl -0.27 -2.05 1.00; Cl 0.63 2.29 -0.66; O 0.40 -0.82 -1.56; H 0.38 -1.78 -1.41; O -1.74 0.36 0.28; H -2.15 -0.40 0.73; O 1.36 0.63 1.16; H 1.36 1.72 0.59; H 1.65 0.23 1.99"}], "lowest_complexes_found": [{"what": "the reactants' complex", "enthalpy_over_the_free_reactants_at_298_K_kJ_mol": {"ωB97M-V": -95.5, "PW6B95-D3(BJ)": -87.5, "PBE0-D3(BJ)": -89.7, "r²SCAN-D4": -95.0, "range": "8.0 kJ/mol, 9% of their mean size", "signs": "agree"}, "entropy_at_298_K_J_mol_K": -143.4, "parting": ["Ru–Cl 2.21 Å, order 0.95", "H–O 0.97 Å, order 0.95"], "forming": ["Ru–O 2.18 Å, order 0.37", "H–Cl 2.70 Å, order 0.03"], "charge_on_the_first_reactants_atoms_e": -0.21}]}], "rates": {"°C": [100, 200, 300, 400], "log10_rate_constant_cm3_per_molecule_and_s": {"ωB97M-V": [-13.0, -13.1, -13.2, -13.3], "PW6B95-D3(BJ)": [-14.0, -14.0, -13.9, -13.8], "PBE0-D3(BJ)": [-13.4, -13.1, -13.1, -13.2], "r²SCAN-D4": [-12.7, -12.4, -12.4, -12.5], "CCSD(T)": [-13.4, -13.4, -13.4, -13.4], "range": [1.3, 1.6, 1.5, 1.3]}, "ωB97M-V_log10_chance_per_collision": [-3.7, -3.9, -4.0, -4.1], "ωB97M-V_limited_at_300_°C_by": "a saddle", "ωB97M-V_tunnelling_factor_at_the_highest_saddle": [1.0, 1.0, 1.0, 1.0]}, "doubts": ["Some of these results are doubtful; see the notes after them."], "notes_on_the_results": {"doubts": ["Its highest saddle lies below the free reactants in electronic energy, where transition-state theory overstates the rate. No barrier was sought on the way into the complex before it."]}, "run_times": ["search over shapes, conformers and spins, with the learned potential OrbMol-v2, 4 runs (2 to 8 atoms): 10 to 52 s each on 4 vCPUs (AMD EPYC, Intel Xeon).", "ωB97X-D3(BJ) relaxations and vibrations, and single points in four functionals, in PySCF, 2 runs (7 to 8 atoms): 3,801 to 4,806 s each on 16 vCPUs (AMD EPYC).", "ωB97X-D3(BJ) relaxations and vibrations, and single points in four functionals, in PySCF, 2 runs (2 to 3 atoms): 8 to 18 s each on 4 vCPUs (AMD EPYC).", "search for a reaction's path, with the learned potential OrbMol-v2, 2 runs (10 atoms): 231 to 356 s each on 16 vCPUs (AMD EPYC).", "ωB97X-D3(BJ) saddle search and vibrations, and single points in four functionals, in PySCF (10 atoms): 2,002 s on 8 vCPUs (Intel Xeon).", "ωB97X-D3(BJ) relaxation of a complex, its vibrations, and single points in four functionals, in PySCF (10 atoms): 559 s on 8 vCPUs (AMD EPYC).", "CCSD(T) in a triple-zeta basis, and MP2 in that and a quadruple-zeta one, in PySCF (10 atoms): 1,408 s on 16 vCPUs (AMD EPYC).", "CCSD(T) in a triple-zeta basis, and MP2 in that and a quadruple-zeta one, in PySCF, 2 runs (7 to 8 atoms): 667 to 1,097 s each on 8 vCPUs (AMD EPYC).", "CCSD(T) in a triple-zeta basis, and MP2 in that and a quadruple-zeta one, in PySCF, 2 runs (2 to 3 atoms): 4 to 5 s each on 4 vCPUs (AMD EPYC)."]}